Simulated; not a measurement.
{"material": "Pbca HfO₂(010) on I4₁/a CaWO₄(001)", "family": "junctions of semiconductors and insulators", "design": {"substrate": "CaWO4", "film": "HfO2 Pbca", "fit": 1}, "method": "One abrupt interface between two stoichiometric slabs in vacuum, at 0 K, with the film strained to the substrate. Each crystal was relaxed beforehand in r²SCAN+rVV10 in VASP. The learned potential PET-MAD ranked its faces and endings, and with D3 chose the arrangement, and but for a ferromagnet set the film's thinning and inner displacements and each slab's far face, which DFT holds as they are. r²SCAN+rVV10 in our DFT code (PAW, 480 eV, dipole correction) relaxed up to 6 Å on each side of the interface, and the same atoms of each slab alone, for up to three pairs of endings. The values are those of the pair with the highest work of separation less what its two cuts cost in the potential. Band edges are those of the unstrained bulk crystals in HSE06, plus any spin–orbit shift from r²SCAN in VASP, lined up by the atoms' potentials in each slab's middle, and followed to the interface along any field there.", "check_against_measurements": {"summary": "The valence offsets were compared with published measurements on 103 pairs, whatever face was measured, and the conduction offsets on 40, many of them derived from measured gaps. They were 0.91 and 0.93 eV off (root mean square). Half of the valence offsets were within 0.38 eV, but 19 missed by over 1 eV, and the worst by 3.9 eV. Sorted afterwards, those with a face that is said to be made neutral by a partly filled plane, or with a warning of a field, did no better than predicting no change, and those with a gap of over 6 eV were about 1.2 eV off. The work and the dipole are unchecked. About a fifth of the library was added after this comparison: most of its magnets, ordered alloys and semimetals, every crystal of over 24 atoms, and those with Pr, Nd or a noble gas.", "properties": {"valence offset": {"bar": "missed, with a mean error in a change of 0.92 eV, against a bar of 0.35 and 1.76 for predicting no change", "least_change_taken_as_resolved": "0.95 eV"}, "conduction offset": {"bar": "missed, with a mean error in a change of 0.70 eV, against a bar of 0.35 and 1.42 for predicting no change", "least_change_taken_as_resolved": "0.95 eV"}}}, "known_limit": "Our DFT code often warns that a k-mesh, which is shifted off Γ, lacks the crystal's symmetry. For 107 bulk crystals with that warning, the HSE06 gaps were within 0.1 eV of VASP's. Its effect on the slabs is untested.", "warnings": ["Nothing tests whether the two crystals would react, or whether this interface could be grown. Other faces, endings or oxygen contents can give very different values."], "substrate": {"formula": "CaWO4", "space_group": "I4_1/a", "lattice_lengths_A": [5.222, 5.222, 11.258], "face": "(001)", "cells_in_the_ending": 1, "outer_planes_before_relaxing": "O₂, CaW at 1.0 Å, O₂ at 2.0 Å, O₂ at 2.8 Å", "hse06_gap_eV": 5.58, "spin_orbit_coupling_included": true, "bare_ionisation_energy_eV": 8.59, "bare_electron_affinity_eV": 3.0}, "film": {"formula": "HfO2", "space_group": "Pbca", "lattice_lengths_A": [5.037, 9.968, 5.214], "face": "(010)", "cells_in_the_ending": 1, "outer_planes_before_relaxing": "O₂, Hf₂ at 0.9 Å, O₂ at 1.8 Å, O₂ at 2.3 Å", "hse06_gap_eV": 6.01, "spin_orbit_coupling_included": true, "bare_ionisation_energy_eV": 8.92, "bare_electron_affinity_eV": 2.91}, "fit": "1 cell of HfO₂(010) on 1 of CaWO₄(001), with [100] along [100], in 27.3 Å² and 90 atoms; the film is strained by +3.7% and +0.1% in the plane and −1.4% along its normal", "values": {"valence_offset_eV": 0.63, "conduction_offset_eV": 1.06, "work_of_separation_J_per_m2": 2.22, "shortest_distance_across_A": 2.18, "interface_dipole_eV": 0.96, "alignment": "staggered (type II), with the lower conduction edge in CaWO₄ and the higher valence edge in HfO₂"}, "standard_errors": {}, "definitions": {"valence_offset_eV": "The film's valence edge less the substrate's.", "conduction_offset_eV": "The film's conduction edge less the substrate's.", "work_of_separation_J_per_m2": "The energy to part the interface into two relaxed slabs, with the film still strained.", "shortest_distance_across_A": "The shortest distance between an atom of the substrate and one of the film.", "interface_dipole_eV": "How far joining raises the film's levels against the substrate's, from where a common vacuum level puts them."}, "search": ["the learned potential PET-MAD, with D3's dispersion, relaxed 32 placings, and has a work of separation of 2.18 J/m² for this one", "CaWO₄ ends, before relaxing and in one cell of its face, in O₂, CaW at 1.0 Å, O₂ at 2.0 Å, O₂ at 2.8 Å", "HfO₂ ends, before relaxing and in one cell of its face, in O₂, Hf₂ at 0.9 Å, O₂ at 1.8 Å, O₂ at 2.3 Å"], "other_endings": [], "bonding": "shortest distance across 2.18 Å (Hf–O, the film's atom first); contacts within 1.17 times their covalent radii and 0.7 Å of both atoms' shortest: Hf–O 7.3 per nm² at 2.18–2.19 Å, O–Ca 7.3 per nm² at 2.29–2.39 Å", "structure": {"cell_A": [[5.222, 0.0, 0.0], [0.0, 5.222, 0.0], [0.0, 0.0, 51.84]], "symbols": "O O Ca W O O O O Ca W O O O O Ca W O O O O Ca W O O O O Ca W O O O O Ca W O O O O Ca W O O O O Hf Hf O O O O Hf Hf O O O O Hf Hf O O O O Hf Hf O O O O Hf Hf O O O O Hf Hf O O O O Hf Hf O O O O Hf Hf O O", "substrate_atoms": 42, "positions_from_the_learned_potential_A": [[0.89, 4.07, 6.53], [4.33, 1.17, 6.53], [2.61, 2.61, 7.54], [5.22, 0.0, 7.51], [3.93, 4.31, 8.41], [1.29, 0.91, 8.41], [1.25, 3.47, 9.33], [3.97, 1.75, 9.32], [2.61, 0.0, 10.27], [5.22, 2.61, 10.27], [4.4, 3.86, 11.25], [0.82, 1.36, 11.25], [3.43, 1.35, 12.14], [1.79, 3.87, 12.14], [0.0, 0.0, 13.12], [2.61, 2.61, 13.12], [1.35, 1.79, 14.09], [3.87, 3.43, 14.09], [3.87, 0.82, 14.95], [1.35, 4.4, 14.95], [0.0, 2.61, 15.93], [2.61, 0.0, 15.93], [1.79, 1.26, 16.91], [3.43, 3.96, 16.91], [0.82, 3.96, 17.77], [4.4, 1.26, 17.77], [2.61, 2.61, 18.74], [0.0, 0.0, 18.74], [3.96, 4.4, 19.72], [1.26, 0.82, 19.72], [1.28, 3.42, 20.62], [3.96, 1.8, 20.6], [2.6, 5.22, 21.56], [5.22, 2.62, 21.57], [4.43, 3.88, 22.56], [0.82, 1.39, 22.58], [3.41, 1.34, 23.35], [1.87, 3.93, 23.49], [5.19, 0.05, 24.43], [2.66, 2.59, 24.37], [1.46, 1.78, 25.42], [4.02, 3.16, 25.37], [3.57, 2.74, 45.31], [0.96, 2.01, 45.31], [4.61, 1.43, 44.27], [2.0, 3.32, 44.27], [0.64, 4.89, 43.52], [3.25, 5.08, 43.51], [0.57, 2.4, 42.86], [3.18, 2.35, 42.86], [1.9, 0.83, 42.07], [4.51, 3.92, 42.06], [2.58, 4.35, 41.12], [5.19, 0.4, 41.13], [5.15, 3.03, 40.32], [2.54, 1.72, 40.32], [4.49, 1.26, 39.39], [1.88, 3.49, 39.39], [3.22, 4.92, 38.5], [0.61, 5.05, 38.5], [3.2, 2.44, 38.03], [0.59, 2.31, 38.03], [1.94, 0.88, 37.14], [4.55, 3.87, 37.14], [1.27, 4.33, 36.21], [3.88, 0.41, 36.2], [3.88, 3.02, 35.41], [1.27, 1.72, 35.41], [4.55, 1.26, 34.48], [1.94, 3.49, 34.48], [0.59, 4.92, 33.59], [3.21, 5.05, 33.59], [0.61, 2.44, 33.12], [3.22, 2.31, 33.11], [1.88, 0.87, 32.23], [4.48, 3.87, 32.23], [2.54, 4.33, 31.3], [5.15, 0.41, 31.29], [5.17, 3.01, 30.5], [2.56, 1.73, 30.5], [4.5, 1.29, 29.55], [1.88, 3.45, 29.56], [3.19, 4.95, 28.71], [0.58, 5.01, 28.72], [3.23, 2.48, 28.16], [0.62, 2.28, 28.16], [1.97, 0.78, 27.3], [4.56, 3.97, 27.34], [1.05, 4.5, 26.3], [3.73, 0.33, 26.34]], "relaxed_positions_A": [[0.89, 4.07, 6.53], [4.33, 1.17, 6.53], [2.61, 2.61, 7.54], [5.22, 0.0, 7.51], [3.93, 4.31, 8.41], [1.29, 0.91, 8.41], [1.25, 3.47, 9.33], [3.97, 1.75, 9.32], [2.61, 0.0, 10.27], [5.22, 2.61, 10.27], [4.4, 3.86, 11.25], [0.82, 1.36, 11.25], [3.43, 1.35, 12.14], [1.79, 3.87, 12.14], [0.0, 0.0, 13.12], [2.61, 2.61, 13.12], [1.35, 1.79, 14.09], [3.87, 3.43, 14.09], [3.87, 0.82, 14.95], [1.35, 4.4, 14.95], [0.0, 2.61, 15.93], [2.61, 0.0, 15.93], [1.79, 1.26, 16.91], [3.43, 3.96, 16.91], [0.82, 3.96, 17.77], [4.4, 1.26, 17.77], [2.61, 2.61, 18.74], [0.0, 0.0, 18.74], [3.96, 4.4, 19.72], [1.26, 0.82, 19.72], [1.26, 3.43, 20.59], [3.97, 1.79, 20.57], [2.6, 5.22, 21.56], [5.21, 2.62, 21.56], [4.42, 3.89, 22.54], [0.83, 1.41, 22.57], [3.42, 1.37, 23.31], [1.85, 3.93, 23.45], [5.18, 0.05, 24.41], [2.64, 2.6, 24.34], [1.46, 1.77, 25.39], [4.0, 3.17, 25.34], [3.59, 2.74, 45.27], [0.98, 2.0, 45.27], [4.62, 1.42, 44.23], [2.01, 3.32, 44.23], [0.65, 4.88, 43.47], [3.26, 5.08, 43.47], [0.58, 2.39, 42.81], [3.2, 2.35, 42.82], [1.91, 0.82, 42.02], [4.52, 3.92, 42.02], [2.59, 4.34, 41.08], [5.2, 0.4, 41.08], [5.16, 3.03, 40.28], [2.55, 1.71, 40.28], [4.5, 1.26, 39.35], [1.89, 3.48, 39.34], [3.24, 4.91, 38.46], [0.63, 5.05, 38.46], [3.22, 2.44, 37.98], [0.61, 2.3, 37.98], [1.96, 0.87, 37.09], [4.56, 3.87, 37.1], [1.28, 4.33, 36.16], [3.89, 0.4, 36.16], [3.9, 3.01, 35.37], [1.29, 1.72, 35.37], [4.56, 1.26, 34.43], [1.95, 3.48, 34.43], [0.61, 4.91, 33.54], [3.22, 5.05, 33.55], [0.62, 2.44, 33.07], [3.23, 2.3, 33.07], [1.89, 0.87, 32.18], [4.5, 3.87, 32.18], [2.55, 4.33, 31.25], [5.16, 0.41, 31.25], [5.17, 3.01, 30.45], [2.57, 1.72, 30.46], [4.51, 1.28, 29.51], [1.89, 3.45, 29.52], [3.2, 4.94, 28.67], [0.6, 5.01, 28.68], [3.23, 2.47, 28.12], [0.63, 2.27, 28.11], [1.98, 0.77, 27.26], [4.57, 3.95, 27.3], [1.07, 4.49, 26.26], [3.75, 0.33, 26.3]], "largest_force_eV_per_A": 0.076}, "run_times": ["structure search with the learned potential PET-MAD and D3 (90 atoms): 184 s on 16 vCPUs (AMD EPYC).", "r²SCAN+rVV10 potentials and edges of a bulk crystal in our DFT code, 2 runs (12 to 24 atoms): 8 to 12 s each on 16 vCPUs (Intel Xeon).", "HSE06 band edges of a bulk crystal in our DFT code (12 atoms): 14 s on 16 vCPUs (AMD EPYC).", "HSE06 band edges of a bulk crystal in our DFT code (24 atoms): 25 s on 60 vCPUs (AMD EPYC).", "r²SCAN+rVV10 relaxation of a slab in our DFT code, 3 runs (42 to 90 atoms): 43 to 871 s each on 16 vCPUs (AMD EPYC, Intel Xeon).", "r²SCAN+rVV10 single point of a slab in our DFT code, 3 runs (42 to 90 atoms): 19 to 123 s each on 16 vCPUs (AMD EPYC, Intel Xeon)."]}